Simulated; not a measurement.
{"series": "Adsorption of the methylaluminium chlorides on AlN(0001), with NH₂ on three in four of the top Al atoms and NH₃ on the rest, beyond DFT", "what_changes": "the number of Cl", "about": "These values are gathered from the members' own records, and the series may have further members that aren't given here. A pair of members is compared in the methods that have both. The methods disagree on it if two put it in opposite orders, each by more than any stated margin, and it's otherwise too close to tell if one is within that margin. Signs are counted likewise. A percentage is null where the mean size is within the margin. Agreement between methods doesn't show that they're right.", "quantities": [{"quantity": "adsorption energy, in eV", "methods_and_checks": ["Plane-wave PAW DFT, with one adsorbate in a periodic slab's cell. A learned potential proposed the poses, r²SCAN+rVV10 relaxed the best, and the other functionals took its lowest structure, which they relaxed again on metals and left as it was elsewhere, so another form may be lower in them. Each value is for the lowest structure found in which the adsorbate stays whole, counted from the clean slab and the free adsorbate, and is negative for binding. A member that reacted in every start, or in effect in its lowest structure, is missing. Reactions weren't searched for and no barrier was calculated, so a member with no remark on a lower product may be only metastable too. Members can also differ in their cell, as each one's coverage shows, and unlike surfaces in their slab's thickness and in how fully they're ended. The methods beyond DFT are single points on r²SCAN+rVV10's structures. The RPA takes the whole slab and PBEsol's orbitals, and rSE adds renormalised single excitations. A CCSD(T)-corrected value is RPA+rSE's on the slab, or failing that r²SCAN+rVV10's, plus CCSD(T)'s difference from it on a capped cluster."], "members": [{"member": "AlMe3", "note": "1.0 per nm²; Al bonded to the surface's N at 2.09 Å; counted from the monomer, though its vapour can be largely dimers; in r²SCAN+rVV10 its class is unchecked against measurements; in RPA+rSE its class is unchecked against measurements", "RPA+rSE": -1.06, "RPA": -0.89, "r²SCAN+rVV10": -1.17, "rev-vdW-DF2": -0.94, "RPBE-D3": -1.02, "HSE06-D3": -1.2, "ωB97M-V": -1.17}, {"member": "AlMe2Cl", "note": "1.0 per nm²; Al bonded to the surface's N at 2.03 Å, hydrogen-bonded; counted from the monomer, though its vapour can be largely dimers; in r²SCAN+rVV10 its class is unchecked against measurements; in RPA+rSE its class is unchecked against measurements", "RPA+rSE": -1.31, "RPA": -1.14, "r²SCAN+rVV10": -1.41, "rev-vdW-DF2": -1.18, "RPBE-D3": -1.31, "HSE06-D3": -1.47, "ωB97M-V": -1.42}, {"member": "AlCl3", "note": "1.0 per nm²; Al bonded to the surface's N at 2.05 Å, hydrogen-bonded; counted from the monomer, though its vapour can be largely dimers; in r²SCAN+rVV10 its class is unchecked against measurements; in RPA+rSE its class is unchecked against measurements", "RPA+rSE": -2.37, "RPA": -2.17, "r²SCAN+rVV10": -2.52, "rev-vdW-DF2": -2.22, "RPBE-D3": -2.19, "HSE06-D3": -2.76, "ωB97M-V": -2.52}], "agreement": {"margin": 0.05, "all methods": {"on_each_member's_sign": {"agree": 3, "disagree": 0}, "on_each_pair's_order": {"agree": 3, "disagree": 0}}, "RPA against RPA+rSE": {"on_each_member's_sign": {"agree": 3, "disagree": 0}, "on_each_pair's_order": {"agree": 3, "disagree": 0}, "mean_difference": 0.18, "mean_absolute_difference_as_percent_of_the_mean_size": 11.4, "mean_absolute_difference_in_changes_between_members_as_percent_of_their_mean_size": 2.3}, "r²SCAN+rVV10 against RPA+rSE": {"on_each_member's_sign": {"agree": 3, "disagree": 0}, "on_each_pair's_order": {"agree": 3, "disagree": 0}, "mean_difference": -0.12, "mean_absolute_difference_as_percent_of_the_mean_size": 7.6, "mean_absolute_difference_in_changes_between_members_as_percent_of_their_mean_size": 3.8}, "rev-vdW-DF2 against RPA+rSE": {"on_each_member's_sign": {"agree": 3, "disagree": 0}, "on_each_pair's_order": {"agree": 3, "disagree": 0}, "mean_difference": 0.133, "mean_absolute_difference_as_percent_of_the_mean_size": 8.4, "mean_absolute_difference_in_changes_between_members_as_percent_of_their_mean_size": 2.3}, "RPBE-D3 against RPA+rSE": {"on_each_member's_sign": {"agree": 3, "disagree": 0}, "on_each_pair's_order": {"agree": 3, "disagree": 0}, "mean_difference": 0.0733, "mean_absolute_difference_as_percent_of_the_mean_size": 4.6, "mean_absolute_difference_in_changes_between_members_as_percent_of_their_mean_size": 13.7}, "HSE06-D3 against RPA+rSE": {"on_each_member's_sign": {"agree": 3, "disagree": 0}, "on_each_pair's_order": {"agree": 3, "disagree": 0}, "mean_difference": -0.23, "mean_absolute_difference_as_percent_of_the_mean_size": 14.6, "mean_absolute_difference_in_changes_between_members_as_percent_of_their_mean_size": 19.1}, "ωB97M-V against RPA+rSE": {"on_each_member's_sign": {"agree": 3, "disagree": 0}, "on_each_pair's_order": {"agree": 3, "disagree": 0}, "mean_difference": -0.123, "mean_absolute_difference_as_percent_of_the_mean_size": 7.8, "mean_absolute_difference_in_changes_between_members_as_percent_of_their_mean_size": 3.1}}}]}